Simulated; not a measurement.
{"formula": "SrIn2As2O7", "space_group": "R32", "property": "infrared spectrum", "method": {"name": "r²SCAN, from the harmonic vibrations at Γ and the Born charges", "program": "dft", "known_error": "In our tests of r²SCAN on 200 measured infrared and Raman lines of 41 crystals, half of the frequencies were within 1.6% and nine in ten within 7%, soft ones worst, but no intensity was compared with a measurement."}, "notes": ["By symmetry, the optical modes are 5A1, seen in Raman spectra alone; 6A2, seen in infrared spectra alone; and 11E, seen in both Raman and infrared spectra.", "Only a few kinds of bond are examined in naming a mode's motion, so it may also stretch others.", "The lines are at their harmonic, transverse frequencies, and a negative one is imaginary. Stability away from Γ wasn't calculated. Intensities are areas, averaged over directions and for a mole of the formula as it's written. A relative one has the largest as 100, and is null where symmetry forbids the line. Brackets give the direction of the field that is absorbed. Only the main shares of the kinetic energy are given.", "The remaining notes are on the crystal's structure and ground state.", "The gap in r²SCAN is typically 20 to 30% too narrow, by our tests."], "values": {"infrared_active_lines": 17, "strongest_line_cm-1": null, "as_calculated_for_the_unstable_structure": {"strongest_line_cm-1": 596, "its_intensity_km_per_mol": 2758, "total_intensity_km_per_mol": 6676, "highest_polar_longitudinal_frequency_cm-1": 891, "lines": [{"frequency_cm-1": -59, "symmetry": "E (⊥ c)", "relative_intensity": 7, "raman_active": true, "kinetic_energy": "O 97%"}, {"frequency_cm-1": 42, "symmetry": "E (⊥ c)", "relative_intensity": 0, "raman_active": true, "kinetic_energy": "In 45%, As 29%, O 26%"}, {"frequency_cm-1": 95, "symmetry": "A2 (∥ c)", "relative_intensity": 1, "raman_active": false, "kinetic_energy": "In 46%, As 29%, O 24%"}, {"frequency_cm-1": 116, "symmetry": "E (⊥ c)", "relative_intensity": 4, "raman_active": true, "kinetic_energy": "Sr 68%, In 16%"}, {"frequency_cm-1": 123, "symmetry": "A1", "relative_intensity": null, "raman_active": true, "kinetic_energy": "As 67%, O 32%"}, {"frequency_cm-1": 130, "symmetry": "E (⊥ c)", "relative_intensity": 5, "raman_active": true, "kinetic_energy": "O 49%, As 30%, In 18%"}, {"frequency_cm-1": 157, "symmetry": "A2 (∥ c)", "relative_intensity": 5, "raman_active": false, "kinetic_energy": "Sr 80%"}, {"frequency_cm-1": 163, "symmetry": "E (⊥ c)", "relative_intensity": 0, "raman_active": true, "kinetic_energy": "O 35%, As 26%, In 25%"}, {"frequency_cm-1": 226, "symmetry": "A1", "relative_intensity": null, "raman_active": true, "kinetic_energy": "In 93%"}, {"frequency_cm-1": 235, "symmetry": "E (⊥ c)", "relative_intensity": 8, "raman_active": true, "kinetic_energy": "O 52%, As 25%, In 22%"}, {"frequency_cm-1": 245, "symmetry": "E (⊥ c)", "relative_intensity": 11, "raman_active": true, "kinetic_energy": "O 64%, In 18%, As 17%"}, {"frequency_cm-1": 258, "symmetry": "A2 (∥ c)", "relative_intensity": 0, "raman_active": false, "kinetic_energy": "O 74%, As 21%"}, {"frequency_cm-1": 276, "symmetry": "A1", "relative_intensity": null, "raman_active": true, "kinetic_energy": "O 83%, As 16%"}, {"frequency_cm-1": 496, "symmetry": "E (⊥ c)", "relative_intensity": 0, "raman_active": true, "kinetic_energy": "O 86%"}, {"frequency_cm-1": 503, "symmetry": "E (⊥ c)", "relative_intensity": 33, "raman_active": true, "kinetic_energy": "O 89%"}, {"frequency_cm-1": 514, "symmetry": "A2 (∥ c)", "relative_intensity": 26, "raman_active": false, "kinetic_energy": "O 85%"}, {"frequency_cm-1": 562, "symmetry": "A1", "relative_intensity": null, "raman_active": true, "kinetic_energy": "O 89%"}, {"frequency_cm-1": 596, "symmetry": "E (⊥ c)", "relative_intensity": 100, "raman_active": true, "kinetic_energy": "O 86%", "motion": "stretches As–O"}, {"frequency_cm-1": 604, "symmetry": "E (⊥ c)", "relative_intensity": 17, "raman_active": true, "kinetic_energy": "O 85%, As 15%", "motion": "stretches As–O"}, {"frequency_cm-1": 727, "symmetry": "A2 (∥ c)", "relative_intensity": 5, "raman_active": false, "kinetic_energy": "O 91%", "motion": "stretches As–O"}, {"frequency_cm-1": 740, "symmetry": "A1", "relative_intensity": null, "raman_active": true, "kinetic_energy": "O 89%", "motion": "stretches As–O"}, {"frequency_cm-1": 865, "symmetry": "A2 (∥ c)", "relative_intensity": 18, "raman_active": false, "kinetic_energy": "O 95%"}]}}, "structure": {"cell": {"a": 5.479, "c": 26.031}, "sites": [["Sr", "3a", 0, 0, 0], ["In", "6c", 0, 0, 0.4248], ["As", "6c", 0, 0, 0.2395], ["O", "3b", 0, 0, 0.5], ["O", "18f", 0.0412, 0.3936, 0.94]], "relaxed_in": "r²SCAN", "starting_structure": "a guess, made by putting other elements into a known structure and scaling its cell"}, "ground_state": {"method": "r²SCAN", "program": "dft", "energy_above_hull_meV_per_atom": 146, "magnetic_order": "none"}, "notes_on_the_results": {"notes": ["No line or strength counts as a value, since the structure is unstable.", "The Born charges, as means over directions and each element's atoms, are 2.64 for Sr, 2.97 for In, 2.25 for As and −1.87 for O. A line's dipole needn't follow from the mean Born charges, since their principal values run from 1.28 to 2.74 for As and from −3.08 to −0.94 for O.", "An imaginary frequency means that in r²SCAN the crystal would distort along that vibration. Moving the atoms along the vibration at 59i cm⁻¹ would lower the space group to C2, or further, depending on how its components are combined."]}, "run_times": {"this_property": ["r²SCAN DFPT Γ-point phonons, permittivity and Born charges with their ground state (12 atoms, 49 k-points, further k-points of its own for the field's response): 27 s on 16 vCPUs (AMD EPYC)."]}}